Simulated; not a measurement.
{"formula": "Ba3Bi2S7", "space_group": "C2/m", "property": "orbital make-up of the electronic states", "method": {"name": "r²SCAN+rVV10, with Löwdin's projections of the states", "program": "our DFT code", "known_error": "In our tests on 61 crystals, our DFT code and VASP agreed within 0.05 eV on a centre and 1 point on a share nine times in ten, but another choice of orbitals often changes a share by 10 to 60% of itself, and typically moves a centre by 0.1 eV, or by 0.3 for an early metal's d and 0.7 for a metal's p."}, "notes": ["Our DFT code projects the states on free atoms' orbitals, made orthogonal by Löwdin's method, and our own script averages over energy, so counts and shares are approximate.", "A shell's centre is the mean energy of the middle 80% of its filled states, over all its element's atoms, and its marks are the means around their 10% and 90% points. Its count includes its share of the bonds, so a formally empty shell has one too.", "Energies are from the valence-band top, and states are counted down to −17 eV. A shell may have gaps between its marks, so its centre is a mean and needn't be a level. Weight in a distant band can pull a mark far out, and the centre too.", "The shares of the highest filled and the lowest empty state are means over any states that are degenerate with them. Those within 0.3 eV can differ, since a flatter band nearby can outweigh that state.", "The rest of the states lies in shells that aren't named, such as most elements' outer s, or in no orbital, as between the atoms. Most metals' empty p shells aren't projected on, so their neighbours' counts and shares take in part of that weight.", "The empty d shell of Ba is projected on for the shares, and not for the counts.", "The d shell of Ba is wide enough to take in part of the neighbours' states, so its weight in the filled states can be too high.", "These states are calculated without spin–orbit coupling, which would split Ba 5p and Bi 6p."], "caution": "The crystal's structure or ground state is in some doubt; see the notes after the results.", "structure": {"cell": {"a": 13.105, "b": 12.35, "c": 9.249, "beta": 112.06}, "sites": [["Ba", "4i", 0.0623, 0, 0.2373], ["Ba", "8j", 0.1788, 0.2441, 0.7026], ["Bi", "4g", 0, 0.2833, 0], ["Bi", "4i", 0.4362, 0, 0.6674], ["S", "4i", 0.1245, 0, 0.6086], ["S", "4i", 0.279, 0, 0.7893], ["S", "4i", 0.3324, 0, 0.379], ["S", "8j", 0.0771, 0.2709, 0.3312], ["S", "8j", 0.1409, 0.1445, 0.0032]], "relaxed_in": "r²SCAN+rVV10", "starting_structure": "a guess, made by putting other elements into another crystal's structure, and relaxing or resizing it with learned potentials"}, "values": {"filled_shells": {"Ba 5p": {"electrons_per_atom": 6.0, "centre_eV": -11.77, "lower_mark_eV": -12.5, "upper_mark_eV": -10.9}, "Bi 6s": {"electrons_per_atom": 1.9, "centre_eV": -10.05, "lower_mark_eV": -13.4, "upper_mark_eV": -4.6}, "Bi 6p": {"electrons_per_atom": 2.4, "centre_eV": null, "lower_mark_eV": null, "upper_mark_eV": -1.2}, "S 3p": {"electrons_per_atom": 4.9, "centre_eV": -1.7, "lower_mark_eV": -4.5, "upper_mark_eV": -0.3}}, "shares_within_0.3_eV_of_the_valence_band_top_percent": {"S 3p": 85, "Ba 5d": 5, "Bi 6p": 5, "Bi 6s": 3, "the rest": 3}, "shares_within_0.3_eV_of_the_conduction_band_bottom_percent": {"S 3p": 46, "Bi 6p": 26, "Ba 5d": 7, "Bi 6s": 6, "the rest": 14}, "shares_of_the_highest_filled_state_percent": {"S 3p": 90, "Ba 5d": 3, "Bi 6p": 2, "Bi 6s": 2, "the rest": 3}, "shares_of_the_lowest_empty_state_percent": {"S 3p": 45, "Bi 6p": 26, "Bi 6s": 7, "Ba 5d": 7, "the rest": 15}}, "ground_state": {"method": "r²SCAN+rVV10", "program": "our DFT code", "energy_above_hull_meV_per_atom": 0, "magnetic_order": "none"}, "notes_on_the_results": {"notes": ["Part of Bi 6p lies far down, among the s bands, which pull its lower mark down to −11.3 eV, and can pull its centre too, which comes out at −3.65 eV, so neither is given as a value.", "The highest energy at which Ba 5p holds most of the states is −11.36 eV, and the next band begins 0.05 eV above that.", "The remaining notes are on the crystal's structure and ground state.", "The crystal's relaxation began in space group C2/c with 48 atoms in the primitive cell, and ended within 0.03 Å of the higher symmetry of space group C2/m.", "Spin–orbit coupling narrows the gap in r²SCAN+rVV10 little, if at all. In our tests on such compounds of Pb, Bi or Po, that gap was typically 20 to 30% narrower than HSE06's, which may itself be too wide."]}, "run_times": {"this_property": ["Our DFT code, r²SCAN+rVV10 single point with density of states, 2 runs (24 atoms, 3×3×3 k-mesh, 7×7×7 k-mesh for the density of states): 81 to 87 s each on 16 vCPUs (AMD EPYC).", "Of these, the runs added for the analysis of the shells (methods run: r²SCAN+rVV10) used 22 vCPU-minutes.", "Of these, the runs added for the analysis of the band edges (methods run: r²SCAN+rVV10) used 23 vCPU-minutes.", "A calculation may also rest on runs that weren't added for it."]}}